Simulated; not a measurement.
{"formula": "Ti5Ge3N", "space_group": "P6_3/mcm", "property": "orbital make-up of the electronic states", "method": {"name": "r²SCAN, with Löwdin's projections of the states", "program": "our DFT code", "known_error": "In our tests on 61 crystals, our DFT code and VASP agreed within 0.05 eV on a centre and 1 point on a share nine times in ten, but another choice of orbitals often changes a share by 10 to 60% of itself, and typically moves a centre by 0.1 eV, or by 0.3 for an early metal's d and 0.7 for a metal's p."}, "notes": ["Our DFT code projects the states on free atoms' orbitals, made orthogonal by Löwdin's method, and our own script averages over energy, so counts and shares are approximate.", "A shell's centre is the mean energy of the middle 80% of its filled states, over all its element's atoms, and its marks are the means around their 10% and 90% points. Its count includes its share of the bonds, so a formally empty shell has one too.", "What a shell has below the lowest energy that is counted, as in the 2s bands of N, O and F, is left out, so its count can be short.", "Energies are from the Fermi level, and states are counted down to −12 eV, or −17 for Ge 4s. A shell may have gaps between its marks, so its centre is a mean and needn't be a level. Weight in a distant band can pull a mark far out, and the centre too.", "Densities of states are of both spins, and are converged to about 5%, except beside narrow peaks and in dips. Those at the Fermi level are averaged over about 0.1 eV, so beside a steep edge they take in its tail.", "The rest of the states lies in shells that aren't named, such as most elements' outer s, or in no orbital, as between the atoms. Most metals' empty p shells aren't projected on, so their neighbours' counts and shares take in part of that weight."], "structure": {"cell": {"a": 7.497, "c": 5.238}, "sites": [["Ti", "4d", "1/3", "2/3", 0], ["Ti", "6g", 0.226, 0, 0.25], ["Ge", "6g", 0.5931, 0, 0.25], ["N", "2b", 0, 0, 0]], "relaxed_in": "r²SCAN", "starting_structure": "a guess, made by putting other elements into another crystal's structure, and relaxing or resizing it with learned potentials"}, "values": {"filled_shells": {"Ti 3d": {"electrons_per_atom": 2.9, "centre_eV": -2.04, "lower_mark_eV": -5.7, "upper_mark_eV": -0.3}, "Ge 4s": {"electrons_per_atom": 1.4, "centre_eV": -9.21, "lower_mark_eV": -10.7, "upper_mark_eV": -5.9}, "Ge 4p": {"electrons_per_atom": 3.2, "centre_eV": -3.16, "lower_mark_eV": -5.9, "upper_mark_eV": -1.4}, "N 2p": {"electrons_per_atom": 4.1, "centre_eV": -4.95, "lower_mark_eV": -6.2, "upper_mark_eV": -2.9}}, "states_at_the_fermi_level_per_eV_per_atom": 0.51, "mean_states_per_eV_per_atom_in_ranges_from_the_fermi_level": {"−1.5 to 0 eV": 0.62, "−0.3 to 0 eV": 0.65, "0 to 0.3 eV": 0.43, "0 to 1.5 eV": 0.64}, "shares_at_the_fermi_level_percent": {"Ti 3d": 89, "Ge 4p": 6, "N 2p": 2, "the rest": 4}, "states_at_the_fermi_level_per_eV_per_atom_of_its_element": {"Ti 3d": 0.81, "Ge 4s": 0.004, "Ge 4p": 0.084, "N 2p": 0.071}}, "ground_state": {"method": "r²SCAN", "program": "our DFT code", "energy_above_hull_meV_per_atom": 0, "magnetic_order": "none"}, "notes_on_the_results": {"notes": ["Within 1.5 eV of the Fermi level the density of states, per eV and atom and averaged over about 0.1 eV, is highest (1.15) at +1.45 eV. Within 1.5 eV of the Fermi level it is lowest (0.41) at +0.15 eV."]}, "run_times": {"this_property": ["Our DFT code, r²SCAN single point with density of states (18 atoms, 252 k-points, 1,300-point k-mesh for the density of states): 25 s on 16 vCPUs (AMD EPYC)."]}}